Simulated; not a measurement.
{"title": "Electromigration barriers: the Al vacancy in Al5W", "crystal": {"formula": "Al5W", "structure": "space group P6_322", "space group": "P6_322 (182)", "r²SCAN conventional cell's edges in Å, and its angles": [4.869, 4.869, 8.834, 90.0, 90.0, 120.0]}, "method": "Plane-wave PAW DFT in our DFT code, in a periodic cell of 216 sites, at the perfect crystal's lattice at 0 K, with no spin–orbit coupling or zero-point energy. The learned potential PET-MAD proposed the starting structures, and gives none of the values. Structures and vibrations are r²SCAN's, without spin, with 0.25 eV of Gaussian smearing and k-points about 0.25 Å⁻¹ apart. Energies are single points on an interpolated mesh that is three times as fine, extrapolated from 0.15 eV of smearing to none, each with a search for lower electronic and magnetic states at 0.36 Å⁻¹. PBEsol and RPBE take those structures, scaled to their own volumes of the crystal. The smooth cutoff's middle is 360 eV in r²SCAN and 360 eV in the others. Each energy is corrected to zero pressure, by r²SCAN's stress and bulk modulus.", "lab_check": "This method missed its lab check. The main method differed from the measured values of 12 energies of vacancies' formation and migration by 12% on average; 5 elements' activation energies of self-diffusion by 3% on average; 5 elements' diffusion coefficients at high temperatures by a factor of 6.9 on average (all too low); 7 tracers' activation energies in compounds by 27% on average (5 too high); and 4 tracers' diffusion coefficients in compounds by a factor of 110 on average (all too low). Those are in Al, Co, Cu, Mo, MoSi2, Ni2Si, Ni3Al, NiAl, TiAl and W, and we found no firm value for Ru, Rh or Ir. Only the compounds' tracers were outside our limits. Compounds were taken as exactly stoichiometric, though a slight excess of one element can move their energies by more than these misses.", "our_tests": "In r²SCAN, in five or six crystals of high symmetry, cells of over twice the size moved 24 single defects' formation energies by 2% on average (0.13 eV at most), and 10 vacancies' barriers by 2% (0.08 eV). One of those cells' 9 searches for an interstitial missed its lowest form, by 0.2 eV. Denser k-points moved such energies by under 1% on average, and prefactors by up to threefold. A second search, on another potential, repeated 20 of 20 defects' barriers, and VASP's single points differed on 13 by under 1% on average (0.04 eV at most). A search can still miss a lower form or route. ", "about": "As this defect travels it carries 1 Al atom the other way. A migration barrier is the highest saddle of the lowest route found on which the defect advances without end, over the lowest form that has the same atoms, which needn't lie on that route. How much it carries depends on its number too, so the activation energy adds its formation energy, with atoms taken from or given to the bulk. That is an effective energy at 300 °C, with the chemical potentials that the bulk's single defects set at the exact composition. Rates are from classical harmonic transition-state theory, with the forms in equilibrium with each other, and are poor for barriers under about 0.15 eV. All methods use r²SCAN's vibrations of all the free atoms, in which any mode under 1.0 THz counts as that, but for a saddle's unstable one. Diffusion is that of a walk on the listed hops. A hop with no prefactor of its own takes that of r²SCAN's limiting one, and a form with no vibrations of its own takes the entropy of r²SCAN's lowest. The walk's count of parallel paths can be threefold off. The temperatures stand for a working chip, an accelerated test and the hottest step in making its wiring, at zero pressure. The current's force isn't calculated here. Lengths are in Å, volumes in Å³, charges in e and moments in μB. Directions have three indices. Bader charges are rough, and are left out where the program found their basins unstable.", "search": {"about": "The potential tried hops of near atoms of either element into an empty site, and of two in a chain where one alone fell back. The defect had to stay within about 5 Å across, with at most three further misplaced atoms or empty sites. It sought no saddle over 7 eV. r²SCAN screened the likely hops by single points, and refined the lowest routes by climbing-image elastic bands.", "on the potential": {"forms": 21, "elastic bands": 23}, "in r²SCAN": {"single points": 8, "relaxations": 2, "elastic bands": 2}}, "effective formation energy of its lowest form, eV": {"r²SCAN": 1.46, "PBEsol": 1.43, "RPBE": 1.29, "spread": "0.17 eV, or 12% of their mean size"}, "supercell": [[7.3038, -12.6506, 0.0], [-7.3038, -12.6506, 0.0], [0.0, 0.0, -17.6674]], "perfect crystal, in r²SCAN": {"Al": {}, "W": {}}, "forms, with energies over each method's lowest": [{"form": 1, "energy, eV": {"r²SCAN": 0.0, "PBEsol": 0.0, "RPBE": 0.0}, "in r²SCAN": {"parts": [{"part": "Al vacancy", "site's multiplicity and symmetry": "6, .2.", "neighbours": {"Al": "2 at 2.62, 2 at 2.64, 2 at 2.66, 2 at 2.69, 2 at 2.83", "W": "2 at 2.83"}, "neighbours in the perfect cell": {"W": "2 at 2.74", "Al": "2 at 2.74, 2 at 2.75, 4 at 2.79, 2 at 2.84"}}], "structure": {"elements, in order": "Al179W36", "positions": [[-0.0012, -16.865, -2.2206], [0.0154, -16.783, -6.7303], [-0.0043, -14.0541, -2.1985], [2.3413, -15.4356, -6.6798], [-0.8284, -15.4509, -4.4125], [1.6226, -16.854, -4.4321], [3.1066, -16.8117, -8.8546], [-1.5051, -14.1494, -8.8127], [1.6103, -14.0608, -4.403], [0.0654, -16.8115, -10.9367], [0.0028, -16.8673, -15.4466], [0.0693, -14.1234, -10.9877], [2.4386, -15.4645, -15.4689], [0.82, -15.4473, 0.0], [-0.7997, -15.4555, -13.2352], [1.641, -16.8765, -13.2547], [3.2316, -16.8668, -0.0056], [-1.6153, -14.0686, 0.0056], [1.6255, -14.0694, -13.2644], [-2.4415, -12.647, -2.2082], [-2.4363, -12.6537, -6.6323], [-2.4373, -9.8354, -2.2064], [-0.0034, -11.2451, -6.6201], [-1.6064, -11.2511, -8.8243], [-3.2624, -11.2276, -4.4163], [-0.8082, -12.6361, -4.4001], [0.7896, -12.7522, -8.8114], [-4.0453, -9.8587, -8.833], [-0.8236, -9.847, -4.4147], [-2.4005, -12.6795, -11.0106], [-2.426, -12.6501, -15.4445], [-2.429, -9.851, -11.0357], [0.0004, -11.2499, -15.4509], [-1.6145, -11.2292, 0.0038], [-3.2407, -11.2392, -13.2365], [-0.7778, -12.678, -13.2193], [0.7957, -12.6497, 0.0029], [-4.0494, -9.8522, 0.0019], [-0.815, -9.8655, -13.2449], [-4.8723, -8.429, -2.2104], [-4.8739, -8.427, -6.6317], [2.4318, -18.2663, -2.214], [-2.4424, -7.0201, -6.6297], [-4.0595, -6.9954, -8.8402], [1.61, -19.6568, -4.4217], [-3.233, -8.4269, -4.4176], [-1.6437, -8.4341, -8.8316], [0.7997, -18.2773, -8.8331], [-3.2593, -5.6301, -4.4256], [-4.8651, -8.436, -11.0387], [-4.866, -8.4332, -15.4556], [2.4295, -18.2633, -11.0446], [-2.4315, -7.0291, -15.4587], [-4.0485, -7.0106, -0.0026], [1.6214, -19.6664, -13.2506], [-3.2223, -8.4406, -13.2469], [-1.6394, -8.4314, 0.0007], [0.8197, -18.2828, -0.0022], [-3.254, -5.6337, -13.2471], [2.4342, -12.6445, -2.2095], [2.4167, -12.6613, -6.6332], [2.4332, -9.8356, -2.208], [4.8601, -11.2482, -6.6288], [3.2398, -11.2561, -8.8337], [1.6075, -11.2343, -4.4196], [4.0672, -12.645, -4.4204], [5.6357, -12.665, -8.8405], [0.8216, -9.8856, -8.8268], [4.0459, -9.8551, -4.4153], [2.4344, -12.6712, -11.0342], [2.4402, -12.648, -15.4581], [2.4364, -9.8488, -11.0386], [4.8734, -11.2445, -15.4594], [3.2567, -11.2269, 0.0], [1.6231, -11.234, -13.2469], [4.0747, -12.6587, -13.2479], [5.6646, -12.6512, -0.003], [0.8192, -9.8538, 0.003], [4.05, -9.8575, -13.252], [-0.0009, -8.4286, -2.2094], [-0.0021, -8.4344, -6.63], [-0.0038, -5.6176, -2.213], [2.4304, -7.0248, -6.6274], [0.8134, -7.0143, -8.8335], [-0.8277, -7.0094, -4.4219], [1.6385, -8.4296, -4.416], [3.2221, -8.4398, -8.8328], [-1.6382, -5.6266, -8.8345], [1.6093, -5.6343, -4.4197], [0.0055, -8.4427, -11.0336], [0.0033, -8.4361, -15.4553], [-0.0005, -5.6232, -11.04], [2.4395, -7.028, -15.4563], [0.8231, -7.0116, 0.0004], [-0.816, -7.017, -13.2491], [1.6475, -8.4354, -13.2477], [3.2303, -8.4316, -0.0012], [-1.6136, -5.6349, -0.0038], [1.6182, -5.6394, -13.2467], [-2.4383, -4.2092, -2.2229], [-2.4767, -4.2019, -6.6569], [4.8649, -14.0584, -2.2165], [-0.013, -2.8123, -6.6317], [-1.6368, -2.7998, -8.8433], [4.0171, -15.4463, -4.4482], [-0.8092, -4.2094, -4.4308], [0.7885, -4.2158, -8.8343], [3.169, -14.1258, -8.8559], [-0.8324, -1.4218, -4.4225], [-2.4365, -4.2196, -11.0353], [-2.4279, -4.2211, -15.4593], [4.8708, -14.0589, -11.0473], [0.0048, -2.8117, -15.461], [-1.6136, -2.796, -0.0038], [4.0685, -15.4517, -13.2672], [-0.7884, -4.2223, -13.2511], [0.7964, -4.2162, -0.0018], [3.2549, -14.0695, -0.0029], [-0.8121, -1.4198, -13.2528], [4.8709, -8.4303, -2.2117], [4.8652, -8.4362, -6.6253], [-2.4286, -18.2686, -2.2117], [-0.0059, -19.657, -6.6303], [-1.6185, -19.6708, -8.8337], [4.0481, -7.0102, -4.4152], [-0.796, -21.0717, -4.424], [0.7894, -21.0747, -8.8334], [3.2654, -5.6369, -8.834], [-0.8073, -18.2652, -4.4478], [4.8693, -8.4384, -11.0421], [4.8715, -8.4308, -15.4557], [-2.4129, -18.2673, -11.037], [0.001, -19.6713, -15.4556], [-1.6126, -19.6607, 0.0], [4.0609, -7.0084, -13.2434], [-0.7911, -21.0836, -13.2521], [0.7944, -21.0792, 0.0011], [3.2592, -5.6349, -0.0011], [-0.8068, -18.2655, -13.2195], [2.4336, -4.214, -2.2118], [2.4306, -4.2146, -6.6287], [-4.8714, -14.0542, -2.2087], [-2.4238, -15.4615, -6.6228], [-4.0285, -15.4471, -8.8273], [1.6052, -2.7942, -4.4205], [-3.2347, -16.8629, -4.4167], [-1.6211, -16.8798, -8.8342], [0.8215, -1.4237, -8.8358], [-3.2518, -14.0687, -4.4203], [2.4427, -4.2176, -11.0358], [2.4404, -4.2174, -15.4569], [-4.8584, -14.059, -11.0377], [-2.4273, -15.461, -15.4534], [-4.047, -15.4453, 0.0027], [1.6224, -2.7965, -13.2498], [-3.2206, -16.8678, -13.2457], [-1.6355, -16.8653, 0.0023], [0.8218, -1.4188, -0.0007], [-3.2461, -14.0714, -13.2419], [-0.0035, 0.0016, -2.212], [-0.0106, 0.0002, -6.6338], [-0.0021, -22.4857, -2.2111], [-4.8697, -11.2458, -6.6274], [-6.4812, -11.2364, -8.8339], [6.4787, -11.2246, -4.4196], [-5.6688, -12.649, -4.4183], [-4.0537, -12.6658, -8.8329], [5.6876, -9.8632, -8.8346], [-5.6928, -9.852, -4.4207], [0.0006, -0.0021, -11.0374], [0.0051, 0.0017, -15.4579], [0.0051, -22.4919, -11.04], [-4.8628, -11.2458, -15.4544], [-6.4835, -11.2267, -0.0003], [6.4884, -11.2296, -13.2513], [-5.6564, -12.6551, -13.2454], [-4.0731, -12.6487, 0.0039], [5.6907, -9.8521, 0.0013], [-5.6839, -9.8572, -13.2477], [-0.0318, -14.0046, -6.5456], [2.4337, -15.4581, -2.2091], [0.0036, -14.0552, -15.4584], [2.4951, -15.4629, -11.1215], [-2.4388, -9.8309, -6.6198], [-0.0008, -11.2385, -2.203], [-2.4315, -9.8407, -15.4575], [0.0081, -11.2529, -11.0345], [2.4251, -18.2626, -6.6285], [-2.4364, -7.0239, -2.209], [2.4396, -18.2757, -15.4639], [-2.4307, -7.034, -11.0455], [2.4333, -9.8352, -6.6209], [4.8703, -11.2418, -2.2056], [2.4369, -9.8372, -15.4616], [4.8737, -11.244, -11.0465], [-0.0067, -5.6212, -6.6262], [2.4341, -7.0237, -2.2076], [0.0063, -5.6243, -15.4622], [2.4377, -7.0286, -11.0406], [4.8583, -14.0532, -6.6329], [-0.0026, -2.8093, -2.2099], [4.8754, -14.0537, -15.4644], [0.0094, -2.8106, -11.0476], [-2.4551, -18.281, -6.6135], [-0.0016, -19.6747, -2.2116], [-2.4302, -18.2727, -15.4557], [0.0036, -19.7003, -11.0538], [-4.8763, -14.0559, -6.622], [-2.4393, -15.4589, -2.2033], [-4.8645, -14.0557, -15.4584], [-2.4209, -15.465, -11.0391], [-0.0019, -22.4875, -6.6267], [-4.8737, -11.2405, -2.2052], [0.0043, -22.4882, -15.4597], [-4.8645, -11.2502, -11.0411]]}}}, {"form": 2, "energy, eV": {"r²SCAN": 0.25, "PBEsol": 0.25, "RPBE": 0.2}, "in r²SCAN": {"parts": [{"part": "Al vacancy", "site's multiplicity and symmetry": "2, 3.2"}]}}], "hops, with energies likewise": [{"hop": 1, "from form": 1, "to form": 1, "moves": ["Al goes 2.56 Å along about ⟨120⟩, from Al's site to Al's site"], "saddle, eV": {"r²SCAN": 0.62, "PBEsol": 0.56, "RPBE": 0.54}, "r²SCAN Vineyard prefactor from form 1, THz": 4.6}, {"hop": 2, "from form": 1, "to form": 2, "moves": ["Al goes 2.52 Å, from Al's site to Al's site"], "saddle, eV": {"r²SCAN": 0.87, "PBEsol": 0.75, "RPBE": 0.7}, "r²SCAN Vineyard prefactor from form 1, THz": 3.8}], "directions": {"in the basal plane": {"the hops in one period of r²SCAN's route, each in some orientation and sense": [1, 1], "limiting hop": {"r²SCAN": 1, "PBEsol": 1, "RPBE": 1}, "migration barrier, eV": {"r²SCAN": 0.62, "PBEsol": 0.56, "RPBE": 0.54, "spread": "0.08 eV, or 14% of their mean size"}, "activation energy, with its formation, eV": {"r²SCAN": 2.08, "PBEsol": 1.99, "RPBE": 1.83, "spread": "0.25 eV, or 13% of their mean size"}, "r²SCAN migration volume": 1.9, "rates": {"r²SCAN unstable mode, i THz": 3.3, "r²SCAN Vineyard prefactor from form 1, in the fixed cell, THz": 4.6, "prefactor with thermal expansion, as used, THz": 8.5, "log10 of the passages over one such saddle each way, per second, over the number of defects in the lowest form": {"100 °C": {"r²SCAN": 4.6, "PBEsol": 5.4, "RPBE": 5.7, "spread": 1.1}, "300 °C": {"r²SCAN": 7.5, "PBEsol": 8.0, "RPBE": 8.2, "spread": 0.7}, "400 °C": {"r²SCAN": 8.3, "PBEsol": 8.7, "RPBE": 8.9, "spread": 0.6}}}, "log10 of the defect's own diffusion coefficient at 300 °C, in cm²/s": {"r²SCAN": -7.7, "PBEsol": -7.2, "RPBE": -7.0}, "limiting saddle, in r²SCAN": {"moving atoms": [{"element": "Al", "off the straight line": 0.24, "neighbours": {"Al": "1 at 2.46, 1 at 2.51, 1 at 2.61, 2 at 2.82, 1 at 2.93", "W": "1 at 2.59, 1 at 2.98"}}], "structure": {"elements, in order": "Al179W36", "positions": [[-0.0009, -16.8743, -2.2165], [0.0112, -16.806, -6.7089], [-0.0029, -14.0596, -2.1968], [2.3676, -15.4293, -6.689], [-0.8306, -15.4723, -4.3947], [1.6241, -16.8503, -4.4359], [3.1346, -16.8162, -8.8371], [-1.5568, -14.0947, -8.8161], [1.6183, -14.0679, -4.4082], [0.0336, -16.7772, -10.9265], [-0.0005, -16.8682, -15.4466], [-0.0648, -14.0403, -11.0978], [2.4284, -15.4604, -15.4555], [0.8158, -15.4501, 0.0032], [-0.8234, -15.4554, -13.2532], [1.6274, -16.8574, -13.2309], [3.2266, -16.8663, 0.0005], [-1.6186, -14.0706, 0.0023], [1.6067, -14.0531, -13.2467], [-2.4445, -12.6503, -2.2066], [-2.4257, -12.654, -6.6276], [-2.4346, -9.8363, -2.2118], [0.017, -11.3198, -6.6633], [-1.5427, -11.2832, -8.8429], [-3.2594, -11.2319, -4.4143], [-0.809, -12.6424, -4.3883], [1.0507, -13.9547, -8.8474], [-4.0255, -9.8641, -8.8361], [-0.8105, -9.8712, -4.4391], [-2.4331, -12.6456, -11.0293], [-2.4437, -12.6483, -15.463], [-2.432, -9.8426, -11.0419], [-0.0006, -11.2392, -15.4674], [-1.619, -11.2277, -0.0012], [-3.2525, -11.2274, -13.2479], [-0.8079, -12.6363, -13.2753], [0.7922, -12.6504, 0.0005], [-4.0516, -9.8493, -0.0001], [-0.8233, -9.8466, -13.2571], [-4.8728, -8.4307, -2.2108], [-4.8702, -8.4326, -6.6331], [2.4303, -18.2689, -2.2131], [-2.4373, -7.0302, -6.6306], [-4.0605, -6.9955, -8.8383], [1.6125, -19.6593, -4.4215], [-3.2276, -8.4359, -4.4195], [-1.6358, -8.4454, -8.8373], [0.7973, -18.2601, -8.8339], [-3.2582, -5.6366, -4.4238], [-4.8694, -8.4303, -11.035], [-4.8746, -8.4284, -15.4546], [2.414, -18.2469, -11.0336], [-2.4393, -7.0235, -15.4582], [-4.0535, -7.0097, -0.0005], [1.6164, -19.6532, -13.2423], [-3.2342, -8.431, -13.2483], [-1.6429, -8.43, -0.0009], [0.8169, -18.286, 0.001], [-3.2633, -5.63, -13.2435], [2.4323, -12.6497, -2.2174], [2.3898, -12.6822, -6.7181], [2.4291, -9.8435, -2.2126], [4.8633, -11.2579, -6.6255], [3.2477, -11.2557, -8.8336], [1.6093, -11.2553, -4.4318], [4.0551, -12.6478, -4.436], [5.7291, -12.6246, -8.8216], [0.8213, -9.979, -8.8416], [4.0437, -9.8632, -4.4178], [2.3724, -12.6433, -10.9744], [2.4323, -12.6484, -15.4523], [2.4231, -9.8556, -11.039], [4.8627, -11.2473, -15.4541], [3.2496, -11.2311, -0.0005], [1.6172, -11.2285, -13.2528], [4.0559, -12.6553, -13.2284], [5.6573, -12.6523, -0.0003], [0.8172, -9.85, -0.0037], [4.045, -9.8554, -13.2475], [-0.0056, -8.4359, -2.2197], [0.003, -8.469, -6.649], [-0.0072, -5.6252, -2.213], [2.4269, -7.0384, -6.6284], [0.8145, -7.0402, -8.8332], [-0.826, -7.0242, -4.4293], [1.6357, -8.4435, -4.4231], [3.2153, -8.4519, -8.8362], [-1.6316, -5.6413, -8.8311], [1.6091, -5.6451, -4.4196], [0.0011, -8.4454, -11.0308], [-0.0024, -8.4284, -15.4571], [-0.0061, -5.6273, -11.0381], [2.434, -7.0281, -15.4574], [0.8168, -7.0126, -0.0017], [-0.8218, -7.012, -13.2474], [1.6395, -8.4367, -13.2468], [3.226, -8.4346, -0.002], [-1.6189, -5.6339, -0.0017], [1.6105, -5.6386, -13.2475], [-2.4398, -4.2132, -2.2195], [-2.4596, -4.2089, -6.6409], [4.8604, -14.0571, -2.2138], [0.0151, -2.8165, -6.6181], [-1.5484, -2.8306, -8.8219], [4.0256, -15.4511, -4.4386], [-0.8033, -4.2159, -4.426], [0.813, -4.2385, -8.8349], [3.5106, -14.088, -8.8623], [-0.8208, -1.4241, -4.4086], [-2.4471, -4.2057, -11.0223], [-2.439, -4.2131, -15.4539], [4.9045, -14.0497, -11.0631], [-0.004, -2.8127, -15.4594], [-1.6213, -2.7953, -0.0014], [4.0405, -15.4419, -13.2445], [-0.7985, -4.2174, -13.2435], [0.7895, -4.2182, -0.0001], [3.2484, -14.069, 0.0018], [-0.8147, -1.4193, -13.2596], [4.8669, -8.4373, -2.2108], [4.8621, -8.4422, -6.6254], [-2.4323, -18.2762, -2.2075], [-0.0058, -19.6627, -6.6291], [-1.6191, -19.6676, -8.8323], [4.0451, -7.0191, -4.4137], [-0.7968, -21.0784, -4.4235], [0.7926, -21.0682, -8.8315], [3.2635, -5.6476, -8.8322], [-0.8099, -18.2775, -4.4394], [4.8643, -8.438, -11.0396], [4.8656, -8.4317, -15.4536], [-2.4196, -18.2679, -11.0355], [-0.0043, -19.67, -15.4511], [-1.6163, -19.665, 0.0032], [4.0554, -7.0096, -13.2424], [-0.796, -21.0793, -13.249], [0.7898, -21.0823, 0.0015], [3.2551, -5.6383, 0.0004], [-0.8124, -18.2602, -13.2139], [2.4292, -4.2218, -2.2081], [2.4363, -4.2241, -6.6235], [-4.8718, -14.0576, -2.2061], [-2.4309, -15.4728, -6.6175], [-4.0313, -15.4469, -8.8273], [1.6171, -2.7975, -4.4103], [-3.2369, -16.8744, -4.4109], [-1.6292, -16.8658, -8.8284], [0.8413, -1.4241, -8.8305], [-3.2391, -14.0741, -4.4203], [2.4392, -4.2202, -11.0396], [2.4317, -4.2181, -15.4574], [-4.8609, -14.0576, -11.0395], [-2.438, -15.4615, -15.4591], [-4.0543, -15.4479, 0.0023], [1.6178, -2.796, -13.2499], [-3.2302, -16.8698, -13.2487], [-1.6396, -16.8686, 0.0039], [0.8151, -1.4207, -0.0004], [-3.2575, -14.0662, -13.2532], [-0.0045, 0.0015, -2.2088], [0.019, -0.0023, -6.6114], [-0.0048, -22.4887, -2.2104], [-4.8596, -11.2441, -6.6235], [-6.4609, -11.2198, -8.8296], [6.4768, -11.2327, -4.4189], [-5.6556, -12.6516, -4.4087], [-4.0485, -12.6546, -8.8294], [5.6842, -9.8551, -8.8311], [-5.6938, -9.8544, -4.4183], [0.0169, 0.0051, -11.0452], [-0.0043, 0.0032, -15.4611], [-0.001, -22.4859, -11.0371], [-4.8743, -11.2402, -15.4582], [-6.4897, -11.2261, 0.0006], [6.4788, -11.229, -13.2495], [-5.6605, -12.6488, -13.2533], [-4.0826, -12.6489, 0.0013], [5.684, -9.8552, 0.0033], [-5.6943, -9.8493, -13.2479], [-0.0549, -14.0606, -6.5069], [2.4325, -15.4631, -2.2049], [-0.0057, -14.0538, -15.4628], [2.4436, -15.4134, -11.0409], [-2.438, -9.8407, -6.6266], [-0.0039, -11.2426, -2.2035], [-2.4399, -9.8362, -15.4606], [-0.0233, -11.225, -11.0899], [2.4281, -18.2581, -6.6285], [-2.4381, -7.0271, -2.2085], [2.4316, -18.2696, -15.4571], [-2.4421, -7.0219, -11.0456], [2.4306, -9.8615, -6.6301], [4.8674, -11.2466, -2.206], [2.4321, -9.8351, -15.4627], [4.8741, -11.2452, -11.0374], [-0.0027, -5.6294, -6.6265], [2.4302, -7.0304, -2.208], [-0.0035, -5.62, -15.4593], [2.4337, -7.0302, -11.0428], [4.9065, -14.0619, -6.6055], [-0.0041, -2.8132, -2.2059], [4.8662, -14.0543, -15.4571], [0.0108, -2.8113, -11.0465], [-2.4585, -18.2903, -6.611], [-0.0044, -19.6806, -2.2082], [-2.4349, -18.2725, -15.4531], [-0.0012, -19.6934, -11.05], [-4.867, -14.0591, -6.6187], [-2.4438, -15.4649, -2.1988], [-4.8762, -14.0559, -15.4611], [-2.4485, -15.4651, -11.0466], [-0.0003, -22.489, -6.6259], [-4.8748, -11.2406, -2.2013], [-0.0041, -22.487, -15.4581], [-4.8705, -11.2447, -11.0443]]}}}, "along c": {"the hops in one period of r²SCAN's route, each in some orientation and sense": [2, 2, 2, 2], "limiting hop": {"r²SCAN": 2, "PBEsol": 2, "RPBE": 2}, "migration barrier, eV": {"r²SCAN": 0.87, "PBEsol": 0.75, "RPBE": 0.7, "spread": "0.17 eV, or 22% of their mean size"}, "activation energy, with its formation, eV": {"r²SCAN": 2.33, "PBEsol": 2.18, "RPBE": 1.98, "spread": "0.35 eV, or 16% of their mean size"}, "r²SCAN migration volume": 2.8, "rates": {"r²SCAN unstable mode, i THz": 4.0, "r²SCAN Vineyard prefactor from form 1, in the fixed cell, THz": 3.8, "prefactor with thermal expansion, as used, THz": 9.5, "log10 of the passages over one such saddle each way, per second, over the number of defects in the lowest form": {"100 °C": {"r²SCAN": 1.3, "PBEsol": 2.9, "RPBE": 3.6, "spread": 2.3}, "300 °C": {"r²SCAN": 5.3, "PBEsol": 6.4, "RPBE": 6.9, "spread": 1.6}, "400 °C": {"r²SCAN": 6.5, "PBEsol": 7.4, "RPBE": 7.8, "spread": 1.3}}}, "log10 of the defect's own diffusion coefficient at 300 °C, in cm²/s": {"r²SCAN": -9.7, "PBEsol": -8.6, "RPBE": -8.1}, "limiting saddle, in r²SCAN": {"moving atoms": [{"element": "Al", "off the straight line": 0.11, "neighbours": {"Al": "1 at 2.49, 1 at 2.52, 1 at 2.61, 1 at 2.87, 1 at 3.02, 1 at 3.15", "W": "1 at 2.59, 1 at 3.10"}}], "structure": {"elements, in order": "Al179W36", "positions": [[-0.0003, -16.8631, -2.2628], [0.5407, -16.1299, -7.8388], [-0.0121, -14.0646, -2.2054], [2.5364, -15.3799, -6.5506], [-0.7984, -15.4703, -4.4748], [1.59, -16.8267, -4.5099], [3.1317, -16.8275, -8.8472], [-1.5173, -14.1518, -8.8098], [1.6043, -14.054, -4.3847], [0.0546, -16.8128, -10.88], [-0.0001, -16.867, -15.4506], [0.0537, -14.112, -10.9958], [2.4317, -15.4659, -15.4616], [0.8141, -15.4494, -0.0053], [-0.8023, -15.4608, -13.2265], [1.6309, -16.877, -13.2401], [3.2275, -16.8657, -0.0024], [-1.6168, -14.0685, 0.0033], [1.6199, -14.0734, -13.2558], [-2.4449, -12.6472, -2.2111], [-2.4308, -12.6623, -6.6299], [-2.4425, -9.8317, -2.2074], [-0.0066, -11.2229, -6.6177], [-1.6082, -11.251, -8.8242], [-3.2629, -11.2256, -4.4178], [-0.8122, -12.6295, -4.3911], [0.7957, -12.7072, -8.8205], [-4.0457, -9.8633, -8.8335], [-0.8314, -9.841, -4.4104], [-2.4086, -12.6775, -11.0111], [-2.4294, -12.6514, -15.4466], [-2.432, -9.8515, -11.0383], [-0.0025, -11.2506, -15.4528], [-1.6185, -11.2277, 0.0018], [-3.2456, -11.2406, -13.2384], [-0.7827, -12.6776, -13.2229], [0.7911, -12.6541, 0.0003], [-4.0531, -9.8456, -0.0024], [-0.8198, -9.8653, -13.2489], [-4.8768, -8.4143, -2.2226], [-4.8852, -8.4172, -6.6321], [2.42, -18.2476, -2.2316], [-2.4464, -7.0157, -6.6285], [-4.0336, -7.0158, -8.8422], [1.598, -19.6205, -4.4438], [-3.2398, -8.4201, -4.4197], [-1.6416, -8.4393, -8.834], [0.8142, -18.4277, -8.845], [-3.2666, -5.6184, -4.4233], [-4.8676, -8.4384, -11.0413], [-4.8703, -8.4304, -15.4603], [2.4325, -18.2666, -11.0464], [-2.4378, -7.0284, -15.4606], [-4.0556, -7.0024, -0.0102], [1.614, -19.6644, -13.2515], [-3.2276, -8.4402, -13.2494], [-1.6437, -8.4302, -0.0002], [0.8169, -18.2749, -0.0113], [-3.2589, -5.6357, -13.2494], [2.4349, -12.6433, -2.2026], [2.4312, -12.6231, -6.6246], [2.4324, -9.8355, -2.2043], [4.8689, -11.2442, -6.6245], [3.2454, -11.2419, -8.8375], [1.602, -11.2344, -4.4147], [4.0757, -12.6419, -4.408], [5.6415, -12.6628, -8.838], [0.82, -9.8742, -8.8318], [4.0441, -9.8564, -4.4083], [2.431, -12.6707, -11.032], [2.4346, -12.65, -15.4575], [2.4304, -9.8481, -11.0414], [4.8697, -11.2433, -15.4578], [3.2546, -11.2268, 0.0033], [1.6178, -11.2361, -13.2469], [4.0711, -12.6571, -13.2492], [5.6661, -12.6474, 0.0037], [0.8175, -9.8538, 0.0041], [4.0467, -9.8578, -13.2523], [-0.0037, -8.4271, -2.2069], [-0.0077, -8.4296, -6.6246], [0.0007, -5.6187, -2.2107], [2.4179, -7.0365, -6.6241], [0.795, -7.0194, -8.8391], [-0.8302, -7.005, -4.4191], [1.6327, -8.436, -4.4099], [3.218, -8.4384, -8.8319], [-1.635, -5.6269, -8.838], [1.6207, -5.6345, -4.422], [-0.0001, -8.4431, -11.0418], [-0.001, -8.4351, -15.4578], [-0.0033, -5.6229, -11.0441], [2.4371, -7.0249, -15.4594], [0.8226, -7.0106, 0.0016], [-0.82, -7.0162, -13.2521], [1.6416, -8.4353, -13.2522], [3.2301, -8.4314, -0.0025], [-1.6135, -5.6365, 0.0002], [1.6152, -5.6372, -13.2488], [-2.4345, -4.2171, -2.203], [-2.4354, -4.2139, -6.6431], [4.8723, -14.0475, -2.2015], [-0.001, -2.8086, -6.6259], [-1.632, -2.7963, -8.8407], [4.0651, -15.4413, -4.3861], [-0.7935, -4.213, -4.4182], [0.7811, -4.2116, -8.8358], [3.1731, -14.1139, -8.8365], [-0.8148, -1.414, -4.4142], [-2.439, -4.2197, -11.0338], [-2.4333, -4.2183, -15.4575], [4.8642, -14.0586, -11.0426], [0.0037, -2.8115, -15.4602], [-1.6132, -2.7947, 0.0016], [4.0565, -15.4525, -13.2585], [-0.7944, -4.2197, -13.251], [0.7988, -4.216, -0.0039], [3.2529, -14.0697, 0.003], [-0.8192, -1.4205, -13.252], [4.8722, -8.4292, -2.2148], [4.8552, -8.4438, -6.6172], [-2.416, -18.2653, -2.227], [-0.0274, -19.6088, -6.6368], [-1.6379, -19.6951, -8.8268], [4.0443, -7.0191, -4.4099], [-0.7936, -21.0533, -4.4303], [0.7832, -21.123, -8.8363], [3.2049, -5.6582, -8.8374], [-0.7967, -18.2304, -4.5165], [4.8626, -8.4445, -11.0413], [4.8701, -8.4298, -15.4602], [-2.4289, -18.2783, -11.0462], [-0.0024, -19.6679, -15.4569], [-1.6146, -19.6569, -0.0046], [4.0538, -7.0111, -13.2505], [-0.7961, -21.0824, -13.2545], [0.7934, -21.0742, -0.0024], [3.2639, -5.6324, -0.0073], [-0.812, -18.2628, -13.2177], [2.4402, -4.2161, -2.2203], [2.4308, -4.2134, -6.6258], [-4.8656, -14.0526, -2.2109], [-2.3392, -15.5249, -6.6319], [-4.0295, -15.444, -8.8146], [1.6185, -2.7951, -4.4162], [-3.2123, -16.8665, -4.4335], [-1.7256, -16.9591, -8.8245], [0.8228, -1.424, -8.8334], [-3.2335, -14.0879, -4.4342], [2.435, -4.2154, -11.0327], [2.4394, -4.2167, -15.4602], [-4.8613, -14.0599, -11.0358], [-2.4272, -15.4628, -15.4539], [-4.0466, -15.4459, -0.0006], [1.6185, -2.7971, -13.2504], [-3.2243, -16.8683, -13.2464], [-1.6316, -16.866, -0.0079], [0.8239, -1.4181, -0.0001], [-3.2474, -14.0743, -13.2415], [0.0026, 0.0071, -2.2085], [0.0034, 0.0052, -6.626], [-0.002, -22.4785, -2.2131], [-4.8665, -11.242, -6.6261], [-6.4823, -11.2461, -8.833], [6.4844, -11.2189, -4.4155], [-5.6569, -12.6475, -4.4159], [-4.0531, -12.6641, -8.8299], [5.6807, -9.8702, -8.8347], [-5.6919, -9.8408, -4.4217], [-0.002, -0.0057, -11.0401], [0.0045, 0.0012, -15.4579], [-0.0041, -22.4998, -11.0462], [-4.8653, -11.2437, -15.4555], [-6.4851, -11.2227, 0.0001], [6.4836, -11.2314, -13.2537], [-5.6588, -12.6558, -13.2461], [-4.0743, -12.6456, 0.0044], [5.6902, -9.8491, 0.0014], [-5.6877, -9.8571, -13.2501], [0.0092, -13.9389, -6.5644], [2.4386, -15.4544, -2.1999], [0.0008, -14.0552, -15.4565], [2.4743, -15.4655, -11.0869], [-2.4429, -9.8276, -6.6225], [-0.0028, -11.2362, -2.1994], [-2.4359, -9.8401, -15.4582], [0.0027, -11.2511, -11.0374], [2.4584, -18.257, -6.6608], [-2.4381, -7.02, -2.209], [2.4362, -18.2736, -15.4632], [-2.4324, -7.034, -11.0484], [2.4307, -9.8357, -6.6205], [4.8739, -11.24, -2.1992], [2.4347, -9.8371, -15.4598], [4.8683, -11.2504, -11.0477], [-0.0083, -5.621, -6.6266], [2.4318, -7.0243, -2.2067], [0.0023, -5.6221, -15.4608], [2.4286, -7.0337, -11.0469], [4.8786, -14.0455, -6.6236], [-0.0013, -2.8052, -2.2057], [4.8711, -14.0545, -15.4604], [0.0033, -2.8077, -11.0492], [-2.5394, -18.3361, -6.6258], [-0.0035, -19.6709, -2.2174], [-2.4334, -18.2721, -15.458], [-0.0031, -19.6964, -11.0488], [-4.8661, -14.0572, -6.621], [-2.4381, -15.4568, -2.2088], [-4.8661, -14.0553, -15.4579], [-2.4273, -15.4703, -11.033], [-0.0036, -22.4838, -6.6254], [-4.8745, -11.2378, -2.2044], [0.0011, -22.4873, -15.4607], [-4.869, -11.2504, -11.0419]]}}}}, "for reference, copper's vacancy, calculated alike": {"migration barrier, eV": {"r²SCAN": 0.81, "PBEsol": 0.82, "RPBE": 0.69}, "activation energy, with its formation, eV": {"r²SCAN": 1.96, "PBEsol": 2.07, "RPBE": 1.68}}, "run_times": ["r²SCAN relaxation of the crystal, and its stresses in each functional, in our DFT code (12 atoms): 57 s on 16 vCPUs (AMD EPYC).", "r²SCAN relaxation in our DFT code (216 atoms): 7 s on one H200.", "r²SCAN single point, with a search for lower electronic states, in our DFT code (216 atoms): 23 s on one H200.", "PBEsol single point, with a search for lower electronic states, in our DFT code (216 atoms): 15 s on one H200.", "RPBE single point, with a search for lower electronic states, in our DFT code (216 atoms): 14 s on one H200.", "r²SCAN vibrations in our DFT code, 2 runs (216 atoms): 16 s each on one H200.", "search for forms and paths on a learned potential (215 atoms): 614 s on 16 vCPUs (AMD EPYC).", "r²SCAN single points on proposed structures in our DFT code, 2 runs (215 atoms): 103 to 206 s each on 16 vCPUs (AMD EPYC, Intel Xeon).", "r²SCAN relaxation in our DFT code, 2 runs (215 atoms): 155 to 156 s each on 16 vCPUs (Intel Xeon).", "r²SCAN climbing-image elastic band in our DFT code, 2 runs (215 atoms): 439 to 1,129 s each on 16 vCPUs (AMD EPYC, Intel Xeon).", "r²SCAN single point, with a search for lower electronic states, in our DFT code, 4 runs (215 atoms): 336 to 1,631 s each on 16 vCPUs (AMD EPYC, Intel Xeon).", "PBEsol single point, with a search for lower electronic states, in our DFT code, 4 runs (215 atoms): 152 to 220 s each on 16 vCPUs (AMD EPYC).", "RPBE single point, with a search for lower electronic states, in our DFT code, 4 runs (215 atoms): 195 to 749 s each on 16 vCPUs (AMD EPYC, Intel Xeon).", "r²SCAN vibrations, for some of the atoms, in our DFT code, 7 runs (215 atoms): 3,279 to 5,930 s each on 16 vCPUs (AMD EPYC).", "r²SCAN vibrations, for some of the atoms, in our DFT code, 28 runs (215 atoms): 127 to 146 s each on one H100."]}